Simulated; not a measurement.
{"series": "Adsorption of NF3 on bixbyite In₂O₃(111)", "what_changes": "how the surface is ended", "about": "These values are gathered from the members' own records, and the series may have further members that aren't given here. A pair of members is compared in the methods that have both. The methods disagree on it if two put it in opposite orders, each by more than any stated margin, and it's otherwise too close to tell if one is within that margin. Signs are counted likewise. A percentage is null where the mean size is within the margin. Agreement between methods doesn't show that they're right.", "quantities": [{"quantity": "adsorption energy, in eV", "methods_and_checks": ["Plane-wave PAW DFT, with one adsorbate in a periodic slab's cell. A learned potential proposed the poses, r²SCAN+rVV10 relaxed the best, and the other functionals took its lowest structure, which they relaxed again on metals and left as it was elsewhere, so another form may be lower in them. Each value is for the lowest structure found in which the adsorbate stays whole, counted from the clean slab and the free adsorbate, and is negative for binding. A member that reacted in every start, or in effect in its lowest structure, is missing. Reactions weren't searched for and no barrier was calculated, so a member with no remark on a lower product may be only metastable too. Members can also differ in their cell, as each one's coverage shows, and unlike surfaces in their slab's thickness and in how fully they're ended."], "members": [{"member": "bare bixbyite In₂O₃(111)", "note": "0.6 per nm²; N partly bonded to the surface's In at 2.75 Å; the search also met a lower product of a reaction, at -6.44 eV in r²SCAN+rVV10; its class is unchecked against measurements", "r²SCAN+rVV10": -0.45, "rev-vdW-DF2": -0.27, "RPBE-D3": -0.15, "HSE06-D3": -0.29, "ωB97M-V": -0.42}, {"member": "fluorinated bixbyite In₂O₃(111), with 3.4 bridging F per nm²", "note": "0.6 per nm²; N partly bonded to the surface's In at 2.73 Å; the search also met a lower product of a reaction, at -4.78 eV in r²SCAN+rVV10; its class is unchecked against measurements", "r²SCAN+rVV10": -0.44, "rev-vdW-DF2": -0.27, "RPBE-D3": -0.17, "HSE06-D3": -0.3, "ωB97M-V": -0.41}, {"member": "hydroxylated bixbyite In₂O₃(111), with 3.4 bridging OH per nm²", "note": "0.6 per nm²; N partly bonded to the surface's In at 2.77 Å; the search also met a lower product of a reaction, at -5.50 eV in r²SCAN+rVV10; its class is unchecked against measurements", "r²SCAN+rVV10": -0.4, "rev-vdW-DF2": -0.24, "RPBE-D3": -0.15, "HSE06-D3": -0.27, "ωB97M-V": -0.38}], "agreement": {"margin": 0.05, "all methods": {"on_each_member's_sign": {"agree": 3, "disagree": 0}, "on_each_pair's_order": {"agree": 0, "disagree": 0, "too_close_to_tell": 3}}, "rev-vdW-DF2 against r²SCAN+rVV10": {"on_each_member's_sign": {"agree": 3, "disagree": 0}, "on_each_pair's_order": {"agree": 0, "disagree": 0, "too_close_to_tell": 3}, "mean_difference": 0.17, "mean_absolute_difference_as_percent_of_the_mean_size": 39.5, "mean_absolute_difference_in_changes_between_members_as_percent_of_their_mean_size": null}, "RPBE-D3 against r²SCAN+rVV10": {"on_each_member's_sign": {"agree": 3, "disagree": 0}, "on_each_pair's_order": {"agree": 0, "disagree": 0, "too_close_to_tell": 3}, "mean_difference": 0.273, "mean_absolute_difference_as_percent_of_the_mean_size": 63.6, "mean_absolute_difference_in_changes_between_members_as_percent_of_their_mean_size": null}, "HSE06-D3 against r²SCAN+rVV10": {"on_each_member's_sign": {"agree": 3, "disagree": 0}, "on_each_pair's_order": {"agree": 0, "disagree": 0, "too_close_to_tell": 3}, "mean_difference": 0.143, "mean_absolute_difference_as_percent_of_the_mean_size": 33.3, "mean_absolute_difference_in_changes_between_members_as_percent_of_their_mean_size": null}, "ωB97M-V against r²SCAN+rVV10": {"on_each_member's_sign": {"agree": 3, "disagree": 0}, "on_each_pair's_order": {"agree": 0, "disagree": 0, "too_close_to_tell": 3}, "mean_difference": 0.0267, "mean_absolute_difference_as_percent_of_the_mean_size": 6.2, "mean_absolute_difference_in_changes_between_members_as_percent_of_their_mean_size": null}}}]}